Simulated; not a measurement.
{"formula": "La3AuGeSe7", "space_group": "P6_3", "property": "lattice thermal conductivity", "of": {"temperature_K": 600}, "method": {"name": "the phonons' Boltzmann equation with three-phonon, four-phonon and isotope scattering, and wave-like tunnelling between branches, on forces from r²SCAN+rVV10", "program": "The DFT code, phono3py 4.13 and FourPhonon 1.3, with our own scripts for the force constants", "known_error": "In our test of r²SCAN near 300 K on 44 crystals that are bonded in three dimensions, it lay typically 13% above single crystals' measured values and 50% above polycrystals', and one in ten was off by a factor of 2."}, "notes": ["The crystal is taken as perfectly ordered, and any mixing of its elements on one kind of site, as in a solid solution, would usually lower the conductivity, and greatly if their masses differ widely.", "The conductivity is a mean over directions, for the perfect lattice as it is at 0 K, whether or not that survives to this temperature.", "The force constants were fitted to the forces in 58 randomly displaced supercells, with Born charges found by perturbation theory with r²SCAN.", "The strongest bonds set the cubic forces' share, which says little of a loosely held atom.", "The carriers' medians are weighted by the heat that each mode carries, and that of the free path needn't be the product of the other two. These medians follow whichever modes still carry the heat, so more scattering can raise them.", "Branches are counted from the lowest at each wavevector.", "The phonons' mesh has 275 wavevectors, and a listed mode's share of the heat is that of all its equivalent wavevectors together. The modes nearest Γ also stand for the longer waves that the mesh misses, so their shares, and those of the lowest frequencies, depend on the mesh.", "Tunnelling between branches is in the conductivity, and is left out of the shares of the heat and of the medians.", "An element's sites are numbered in the order in which the structure lists them.", "Wavevectors q are in the reciprocal axes of the conventional cell.", "The values leave out spin–orbit coupling.", "The remaining notes are on the crystal's structure and ground state.", "The gap in r²SCAN+rVV10 is typically 20 to 30% too narrow, by our tests."], "values": {"conductivity_W_per_m_K": 0.83, "conductivity_by_axis_W_per_m_K": {"a": 0.73, "b": 0.73, "c": 1.0}, "isotopically_pure_conductivity_W_per_m_K": 0.83, "conductivity_in_100_nm_grains_W_per_m_K": 0.68, "conductivity_by_axis_within_one_100_nm_grain_W_per_m_K": {"a": 0.6, "b": 0.6, "c": 0.85}, "frequency_below_which_heat_is_carried_in_100_nm_grains_cm-1": {"50%": 32, "90%": 85}, "percent_of_heat_by_the_lowest_three_branches_in_100_nm_grains": 71, "lattice_thermal_diffusivity_mm2_per_s": 0.52, "isochoric_heat_capacity_MJ_per_m3_K": 1.58, "heat_carriers": {"median_free_path_nm": 19, "median_speed_km_per_s": 1.9, "median_lifetime_ps": 10, "percent_of_heat_capacity_that_carries_half_the_heat": 0.46}, "frequency_below_which_heat_is_carried_cm-1": {"50%": 29, "90%": 78}, "percent_of_heat_by_frequency_cm-1": {"0 to 20": 30, "20 to 30": 21, "30 to 40": 20, "40 to 50": 9, "50 to 60": 4, "60 to 70": 4, "70 to 80": 3, "80 to 90": 2, "90 to 100": 2, "over 100": 5}, "percent_of_heat_by_branch": {"1": 26, "2": 29, "3": 22, "4": 3, "5": 3, "6": 1, "7 to 72": 16}, "modes_that_carry_the_most_heat": [{"branch": 3, "at": "q = (1/5, 0, 1/11)", "equivalent_wavevectors": 12, "frequency_cm-1": 32, "speed_km_per_s": 3.2, "lifetime_ps": 11, "percent_of_heat": 8.2}, {"branch": 3, "at": "q = (1/5, 0, 0)", "equivalent_wavevectors": 6, "frequency_cm-1": 27, "speed_km_per_s": 3.5, "lifetime_ps": 14, "percent_of_heat": 7.6}, {"branch": 1, "at": "q = (1/5, 0, 0)", "equivalent_wavevectors": 6, "frequency_cm-1": 15, "speed_km_per_s": 2.1, "lifetime_ps": 31, "percent_of_heat": 6.2}, {"branch": 2, "at": "q = (1/5, 0, 1/11)", "equivalent_wavevectors": 12, "frequency_cm-1": 19, "speed_km_per_s": 2.0, "lifetime_ps": 18, "percent_of_heat": 5.6}, {"branch": 2, "at": "q = (1/5, 0, 0)", "equivalent_wavevectors": 6, "frequency_cm-1": 16, "speed_km_per_s": 2.0, "lifetime_ps": 26, "percent_of_heat": 5.0}, {"branch": 1, "at": "q = (1/5, 0, 1/11)", "equivalent_wavevectors": 12, "frequency_cm-1": 18, "speed_km_per_s": 2.0, "lifetime_ps": 14, "percent_of_heat": 4.3}, {"branch": 2, "at": "q = (0, 0, 1/11)", "equivalent_wavevectors": 2, "frequency_cm-1": 10, "speed_km_per_s": 2.1, "lifetime_ps": 63, "percent_of_heat": 3.0}, {"branch": 3, "at": "q = (0, 0, 1/11)", "equivalent_wavevectors": 2, "frequency_cm-1": 19, "speed_km_per_s": 3.7, "lifetime_ps": 20, "percent_of_heat": 2.9}], "heat_capacity_weighted_anharmonic_linewidth_percent_of_frequency": 3.4, "cubic_forces_at_classical_thermal_displacements_percent_of_harmonic": 27, "four_phonon_percent_of_heat_carrying_phonons_scattering": 10, "tunnelling_percent_of_conductivity": 25}, "structure": {"cell": {"a": 10.788, "c": 6.163}, "sites": [["La", "6c", 0.1288, 0.3564, 0], ["Au", "2a", 0, 0, 0.0261], ["Ge", "2b", "1/3", "2/3", 0.4133], ["Se", "2b", "1/3", "2/3", 0.7911], ["Se", "6c", 0.0967, 0.2679, 0.5142], ["Se", "6c", 0.1025, 0.5812, 0.2606]], "relaxed_in": "r²SCAN+rVV10", "starting_structure": "a guess, made by putting other elements into another crystal's structure, and relaxing or resizing it with learned potentials"}, "ground_state": {"method": "r²SCAN+rVV10", "program": "dft", "energy_above_hull_meV_per_atom": 0, "magnetic_order": "none"}, "notes_on_the_results": {"notes": ["The conductivity would be 10% higher without four-phonon scattering, and unchanged in the relaxation-time approximation.", "Our own correction for the longest sound waves, which phono3py's mesh samples poorly, gives 13% of the conductivity.", "The grains' walls are taken to scatter every phonon. The conductivity in grains includes 0.20 W/(m K) of tunnelling, which was calculated again with the walls' scattering added to the modes' widths. The values by axis within one grain include tunnelling.", "Tunnelling isn't calculated again for the mean values without four-phonon scattering and with one isotope of each element, but is held at 0.20 W/(m K).", "By the fitted force constants, the lowest optical mode at Γ is 42 cm⁻¹, with 48% of its kinetic energy on La, 29% on Se (20% on Se2) and 20% on Au; and the lowest mode of the waves that double the cell, at M, is 32 cm⁻¹, moving the atoms mostly perpendicular to c, with 36% of its kinetic energy on Se (22% on Se2 and 11% on Se3), 31% on La and 29% on Au. Under 40 cm⁻¹ the fit can be off by tens of cm⁻¹, and can hide a weak instability. A mode can be low because its atoms are heavy, so these shares needn't show which atom is held most loosely.", "A separate calculation of its harmonic spectrum, by frozen waves, found no imaginary mode at its own wavevectors."]}, "run_times": {"this_property": ["Drawing of randomly displaced supercells: 1 s on 4 vCPUs (AMD EPYC).", "r²SCAN+rVV10 single point, 62 runs: from 24 s (96 atoms, 3 k-points) to 5.2 min (120 atoms, 9 k-points) on 16 vCPUs, summing to 83 min.", "r²SCAN DFPT permittivity and Born charges with their ground state (24 atoms, 45 k-points, further k-points of its own for the field's response): 2.1 min on 16 vCPUs (Intel Xeon).", "phono3py and FourPhonon, phonon Boltzmann transport with three-phonon scattering and randomly sampled four-phonon processes, after a fit of force constants to given forces (24 atoms, 275 three-phonon q-points): 4.6 min on 16 vCPUs (AMD EPYC).", "Together these used 24 vCPU-hours."]}}